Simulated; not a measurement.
{"property": "how strain changes a point defect's energies", "host": "4H-SiC", "formula": "SiC", "defect": "Mg on a site of Si paired with an interstitial C", "symbol": "Mg_Si–C_i", "method": "Plane-wave PAW DFT, in a supercell of 400 sites with one k-point at Γ, Gaussian smearing of 0.01 eV and no symmetry, at 0 K and without vibrations, dispersion or spin–orbit coupling. Each charge starts from its own lowest site, structure and spin, which a search of many sites, rebonded shapes and random moves had found in r²SCAN and HSE06, without strain and with an older build. HSE06 relaxed the atoms to 0.005 eV/Å without strain, and to 0.01 at each strain of the series. DD-r²SCAN and r²SCAN each moved the atoms again, without strain. Each method has its own lattice and elastic constants, and its cutoff's middle is 390 eV in HSE06, 450 eV in DD-r²SCAN and 450 eV in r²SCAN. DD-r²SCAN is a dielectric-dependent global hybrid on r²SCAN, whose 15.1% of exact exchange is the inverse of r²SCAN's optical permittivity. G₀W₀ gives only the slope of the host's gap, on r²SCAN's orbitals and lattice and among 6×6×2 k-points. Each relaxed cell was searched for lower electronic states, with an open shell's net spin held. A strained one starts from the unstrained structure and magnetic order, so another form may come lower under strain. Dipoles come from the stress less the perfect supercell's, averaged over the defect's own symmetry. Charged formation energies have Kumagai and Oba's correction, with r²SCAN's static permittivity and its slope in the strain. Their dipoles take the band edge's own slope, in place of the program's estimated offset.", "known_error": "Against measurements, and as a share of their mean size, HSE06 missed the volumes of 12 dopants in Si, Ge, GaAs and diamond by 20% on average, the pressure shifts of 16 levels in Si, Ge, GaAs and InP by 19%, and the traceless dipoles of 6 defects in Si and diamond by 26%, with every clear sign right. Most of those levels' shifts are largely the band's own. No other host was checked, and so no oxide or nitride.", "definitions": "Strain and stress are positive in tension. The conventional cell's a lies along x and its b in the plane of x and y, and tensors are listed as xx, yy, zz, yz, xz and xy. The elastic dipole is minus the formation energy's slope in the strain, with the atoms' chemical potentials fixed. The relaxation volume is that energy's slope in the pressure, where 1 Å³ is 6.24 meV/GPa. It's the crystal's change of volume at a fixed number of sites. An atom's listed neighbours are only its nearest, and may leave out bonds that are over about a tenth longer. A charged defect's values depend on where its electrons go, and have the Fermi level tied to the valence band's top unless they name the conduction band. Where a strain splits either edge, dipoles and slopes take its mean, while the series takes the highest valence state and the lowest conduction one. Under biaxial strain the crystal is a film on the named plane with a free face, and under uniaxial stress a bar along the named direction with free sides, both by linear elasticity. Slopes are for the printed orientation under each equivalent plane or direction. The series takes at each sign the one that lowers the energy most, as if the defect could turn. Each charge is oriented and turned by itself, so the difference of two charges' printed slopes needn't be a level's. The values hold only for the printed form and its copies under the host's symmetry. Any form on an unlike site or along an unlike bond (basal instead of along c, or the reverse) wasn't strained, though it can lie close in energy and have slopes of the other sign.", "notes": ["By the search it can also take the charge +1 and +2, at which it wasn't strained.", "At a biaxial strain of -2% in HSE06, the charge 0 may have changed its form, as an atom moved 0.60 Å and its energy is 46 meV lower than the stresses account for.", "At a biaxial strain of -1% in HSE06, the charge 0 may have changed its form, as an atom moved 0.40 Å and its energy is 16 meV higher than the stresses account for."], "host_crystal": {"space_group": "P6_3mc", "a_b_c_Å": {"HSE06": [3.073, 3.073, 10.056], "DD-r²SCAN": [3.069, 3.069, 10.048], "r²SCAN": [3.078, 3.078, 10.077]}, "volume_per_atom_Å3": {"HSE06": 10.28, "DD-r²SCAN": 10.25, "r²SCAN": 10.33}, "bulk_modulus_GPa": {"HSE06": 233, "DD-r²SCAN": 235, "r²SCAN": 227}, "elastic_constants_in_HSE06_GPa": {"C11": 528, "C12": 115, "C13": 58, "C33": 577, "C44": 171, "C66": 207}, "band_gap_eV": {"HSE06": 3.15, "DD-r²SCAN": 3.51, "r²SCAN": 2.61}, "gap_under_pressure_meV_per_GPa": {"HSE06": 2.4, "DD-r²SCAN": 3.0, "r²SCAN": 2.2, "G₀W₀": 4.4}, "dipole_to_add_per_unit_charge_for_the_conduction_band_in_HSE06_eV": [-2.6, -2.6, 6.7, 0.0, 0.0, 0.0]}, "states": [{"charge": 0, "net_spin_μB": 0, "structure_in_HSE06": {"point_group_within_0.1_Å": "1", "in_words": "One Mg has 3 C at 2.03 to 2.04 Å and 2 C at 2.24 to 2.27 Å, and lies 0.28 Å from a site of Si, which in the perfect crystal has 4 neighbours at a mean 1.88 Å. One C has 1 C at 1.23 Å and 2 Si at 1.88 to 1.92 Å, and lies 0.66 Å from a site of C, which in the perfect crystal has 4 neighbours at a mean 1.88 Å. One C has 1 C at 1.23 Å and 1 Si at 1.77 Å, and lies 0.56 Å from a site of C, which in the perfect crystal has 4 neighbours at a mean 1.88 Å. The host's other largest moves are Si by 0.42 Å.", "nearest_atoms_Å": ["Mg -0.03 1.36 0.49", "C 0.52 -0.57 -0.56", "C -0.50 -0.79 0.08", "Si -1.91 -1.71 0.60", "Si 0.06 -0.65 -2.38", "Si 1.76 -1.64 0.45", "C 1.71 2.07 -0.30", "C -1.76 2.06 -0.30", "C -0.04 1.06 2.51"]}, "Bader_charges_and_volumes_in_HSE06": "Mg +1.63 e and 4.8 Å³; C -0.89 e and 10.7 Å³; C -1.02 e and 11.4 Å³; the perfect host's C -2.87 e and 16.3 Å³; the perfect host's Si +2.87 e and 4.3 Å³", "elastic_dipole_eV": {"HSE06": [33.4, 16.7, 25.2, -3.2, -5.8, 1.0], "DD-r²SCAN": [34.3, 16.6, 25.4, -3.3, -6.0, 1.1], "r²SCAN": [34.1, 15.7, 24.5, -3.2, -6.0, 1.1]}, "relaxation_volume_Å3": {"HSE06": 17.3, "DD-r²SCAN": 17.4, "r²SCAN": 17.5}, "slopes_of_the_formation_energy": {"meV_per_%_of_biaxial_strain": {"(0 0 1)": {"HSE06": -451, "DD-r²SCAN": -463, "r²SCAN": -455}}, "meV_per_%_of_strain_under_uniaxial_stress": {"[1 0 0]": {"HSE06": -279, "DD-r²SCAN": -291, "r²SCAN": -292}, "[1 1 0]": {"HSE06": -139, "DD-r²SCAN": -143, "r²SCAN": -138}, "[0 1 0]": {"HSE06": -117, "DD-r²SCAN": -120, "r²SCAN": -115}}}}, {"charge": -1, "net_spin_μB": 1, "structure_in_HSE06": {"point_group_within_0.04_Å": "m", "in_words": "One Mg has 3 C at 2.05 Å and 2 C at 2.22 Å, and lies 0.21 Å from a site of Si, which in the perfect crystal has 4 neighbours at a mean 1.88 Å. One C has 1 C at 1.27 Å, 1 Si at 1.78 Å and 1 Si at 1.95 Å, and lies 0.67 Å from a site of C, which in the perfect crystal has 4 neighbours at a mean 1.88 Å. A second has the same distances. The host's other largest moves are Si by 0.31 Å and Si by 0.31 Å. The largest moments, in μB, are 0.23 on C and 0.23 on C.", "nearest_atoms_Å": ["Mg 0.00 1.29 0.58", "C 0.64 -0.65 -0.29", "C -0.64 -0.65 -0.29", "Si -1.83 -1.63 0.60", "Si 1.83 -1.63 0.60", "Si 0.00 -0.63 -2.13", "C 1.74 2.08 -0.17", "C -1.74 2.08 -0.17", "C 0.00 1.08 2.62"]}, "Bader_charges_and_volumes_in_HSE06": "Mg +1.64 e and 4.8 Å³; C -1.24 e and 11.5 Å³; C -1.23 e and 11.5 Å³", "elastic_dipole_eV": {"HSE06": [38.6, 15.1, 23.2, -1.0, 0.0, 0.0], "DD-r²SCAN": [39.7, 15.2, 23.3, -1.1, 0.0, 0.0], "r²SCAN": [38.6, 14.4, 22.5, -1.0, 0.0, 0.0]}, "relaxation_volume_Å3": {"HSE06": 17.6, "DD-r²SCAN": 17.8, "r²SCAN": 17.8}, "relaxation_volume_with_the_Fermi_level_at_the_conduction_band_Å3": {"HSE06": 17.3, "DD-r²SCAN": 17.3, "r²SCAN": 17.4}, "slopes_of_the_formation_energy": {"meV_per_%_of_biaxial_strain": {"(0 0 1)": {"HSE06": -490, "DD-r²SCAN": -506, "r²SCAN": -491}}, "meV_per_%_of_strain_under_uniaxial_stress": {"[1 0 0]": {"HSE06": -336, "DD-r²SCAN": -349, "r²SCAN": -342}, "[1 1 0], [0 1 0]": {"HSE06": -123, "DD-r²SCAN": -128, "r²SCAN": -124}}}}, {"charge": -2, "net_spin_μB": 0, "structure_in_HSE06": {"point_group_within_0.1_Å": "m", "in_words": "One Mg has 5 C at 2.06 to 2.19 Å, and lies 0.19 Å from a site of Si, which in the perfect crystal has 4 neighbours at a mean 1.88 Å. One C has 1 C at 1.33 Å and 2 Si at 1.77 to 1.85 Å, and lies 0.72 Å from a site of C, which in the perfect crystal has 4 neighbours at a mean 1.88 Å. A second has the same distances.", "nearest_atoms_Å": ["Mg 0.00 1.25 0.61", "C 0.66 -0.62 -0.30", "C -0.66 -0.62 -0.30", "Si -1.78 -1.62 0.64", "Si 1.78 -1.62 0.64", "Si 0.00 -0.63 -2.03", "C 1.74 2.07 -0.12", "C -1.74 2.07 -0.12", "C 0.00 1.06 2.66"]}, "Bader_charges_and_volumes_in_HSE06": "Mg +1.64 e and 4.8 Å³; C -1.50 e and 11.9 Å³; C -1.50 e and 11.9 Å³", "elastic_dipole_eV": {"HSE06": [34.1, 15.4, 29.7, 0.2, 0.0, 0.0], "DD-r²SCAN": [35.4, 15.6, 29.9, 0.1, 0.0, 0.0], "r²SCAN": [34.4, 14.8, 28.8, 0.1, 0.0, 0.0]}, "relaxation_volume_Å3": {"HSE06": 18.2, "DD-r²SCAN": 18.4, "r²SCAN": 18.4}, "relaxation_volume_with_the_Fermi_level_at_the_conduction_band_Å3": {"HSE06": 17.4, "DD-r²SCAN": 17.4, "r²SCAN": 17.6}, "slopes_of_the_formation_energy": {"meV_per_%_of_biaxial_strain": {"(0 0 1)": {"HSE06": -436, "DD-r²SCAN": -455, "r²SCAN": -440}}, "meV_per_%_of_strain_under_uniaxial_stress": {"[1 0 0]": {"HSE06": -286, "DD-r²SCAN": -301, "r²SCAN": -294}, "[1 1 0], [0 1 0]": {"HSE06": -116, "DD-r²SCAN": -122, "r²SCAN": -117}}}}], "levels": [{"transition": "(0/-1)", "above_the_valence_band_eV": {"HSE06": 1.84, "DD-r²SCAN": 1.95, "r²SCAN": 1.47}, "growth_of_its_distance_from_the_valence_band_meV_per_GPa": {"HSE06": 2, "DD-r²SCAN": 3, "r²SCAN": 2}, "growth_of_its_distance_from_the_conduction_band_meV_per_GPa": {"HSE06": 0, "DD-r²SCAN": 0, "r²SCAN": 0}}, {"transition": "(-1/-2)", "above_the_valence_band_eV": {"HSE06": 2.47, "DD-r²SCAN": 2.66, "r²SCAN": 2.08}, "growth_of_its_distance_from_the_valence_band_meV_per_GPa": {"HSE06": 3, "DD-r²SCAN": 4, "r²SCAN": 4}, "growth_of_its_distance_from_the_conduction_band_meV_per_GPa": {"HSE06": -1, "DD-r²SCAN": -1, "r²SCAN": -1}}], "agreement_of_the_methods": "Each of the defect's volumes and slopes has 3 methods. Of the 16 that aren't close to zero, they agree on every sign, and their range is a median 4% of the largest size. They agree on the order of the charges' volumes.", "series_in_HSE06": {"hydrostatic_pressure": {"volume_change_%": [-1.5, 0.0, 1.5], "pressure_GPa": [3.6, 0.0, -3.38], "band_gap_eV": [3.154, 3.146, 3.137], "charge_0": {"change_in_formation_energy_meV": [379, 0, -374], "mean_distance_from_Mg_to_its_5_nearest_C_Å": [2.109, 2.123, 2.137], "mean_distance_from_C_to_its_1_nearest_C_Å": [1.226, 1.227, 1.228]}, "charge_-1": {"change_in_formation_energy_meV": [387, 0, -381], "mean_distance_from_Mg_to_its_5_nearest_C_Å": [2.105, 2.118, 2.132], "mean_distance_from_C_to_its_1_nearest_C_Å": [1.27, 1.272, 1.273]}, "charge_-2": {"change_in_formation_energy_meV": [399, 0, -393], "mean_distance_from_Mg_to_its_5_nearest_C_Å": [2.097, 2.11, 2.123], "mean_distance_from_C_to_its_1_nearest_C_Å": [1.327, 1.329, 1.33]}, "(0/-1)_above_the_valence_band_eV": [1.851, 1.843, 1.835], "(-1/-2)_above_the_valence_band_eV": [2.485, 2.474, 2.461]}, "biaxial_strain_on_(0 0 1)": {"strain_%": [-2.0, -1.0, 0.0, 1.0, 2.0], "stress_GPa": [-13.71, -6.58, 0.0, 6.06, 11.62], "volume_change_per_unit_strain": 1.8, "band_gap_eV": [2.986, 3.073, 3.146, 3.145, 3.042], "rise_of_the_valence_top_beyond_its_mean_slope_meV": [14, 3, 0, 62, 158], "charge_0": {"change_in_formation_energy_meV": [690, 412, 0, -467, -958], "mean_distance_from_Mg_to_its_5_nearest_C_Å": [2.102, 2.109, 2.123, 2.142, 2.162], "mean_distance_from_C_to_its_1_nearest_C_Å": [1.222, 1.222, 1.227, 1.228, 1.228]}, "charge_-1": {"change_in_formation_energy_meV": [949, 483, 0, -555, -1146], "mean_distance_from_Mg_to_its_5_nearest_C_Å": [2.088, 2.103, 2.118, 2.134, 2.151], "mean_distance_from_C_to_its_1_nearest_C_Å": [1.268, 1.27, 1.272, 1.274, 1.276]}, "charge_-2": {"change_in_formation_energy_meV": [799, 418, 0, -568, -1219], "mean_distance_from_Mg_to_its_5_nearest_C_Å": [2.081, 2.095, 2.11, 2.125, 2.14], "mean_distance_from_C_to_its_1_nearest_C_Å": [1.324, 1.326, 1.329, 1.331, 1.334]}, "(0/-1)_above_the_valence_band_eV": [2.102, 1.914, 1.843, 1.754, 1.654], "(-1/-2)_above_the_valence_band_eV": [2.323, 2.409, 2.474, 2.46, 2.401]}, "uniaxial_stress_along_[1 0 0]_unless_another_is_named": {"strain_%": [-1.0, 0.0, 1.0], "stress_GPa": [-5.12, 0.0, 4.87], "volume_change_per_unit_strain": 0.71, "band_gap_eV": [3.04, 3.146, 3.068], "rise_of_the_valence_top_beyond_its_mean_slope_meV": [55, 0, 50], "charge_0": {"direction": ["[0 1 0]", null, "[1 0 0]"], "change_in_formation_energy_meV": [113, 0, -301], "mean_distance_from_Mg_to_its_5_nearest_C_Å": [2.116, 2.123, 2.13], "mean_distance_from_C_to_its_1_nearest_C_Å": [1.227, 1.227, 1.228]}, "charge_-1": {"direction": ["[1 1 0]", null, "[1 0 0]"], "change_in_formation_energy_meV": [63, 0, -384], "mean_distance_from_Mg_to_its_5_nearest_C_Å": [2.112, 2.118, 2.125], "mean_distance_from_C_to_its_1_nearest_C_Å": [1.271, 1.272, 1.273]}, "charge_-2": {"direction": ["[1 1 0]", null, "[1 0 0]"], "change_in_formation_energy_meV": [-1, 0, -384], "mean_distance_from_Mg_to_its_5_nearest_C_Å": [2.104, 2.11, 2.116], "mean_distance_from_C_to_its_1_nearest_C_Å": [1.328, 1.329, 1.331]}, "(0/-1)_above_the_valence_band_eV": [1.793, 1.843, 1.759], "(-1/-2)_above_the_valence_band_eV": [2.41, 2.474, 2.474]}}, "run_times": ["HSE06 relaxation and search for lower states of the perfect supercell, in the DFT code (400 atoms): 36 s on one H200.", "HSE06 relaxation and search for lower states, in the DFT code, 4 runs (401 atoms): 37 to 40 s each on one H100.", "HSE06 relaxations and searches for lower states under strain of the perfect supercell, in the DFT code, 4 runs (400 atoms): 63 to 113 s each on one H200.", "HSE06 relaxations and searches for lower states under strain, in the DFT code, 3 runs (401 atoms): 209 to 258 s each on one H100.", "HSE06 relaxations and searches for lower states under strain of the perfect supercell, in the DFT code (400 atoms): 61 s on one H100.", "DD-r²SCAN relaxation and search for lower states of the perfect supercell, in the DFT code (400 atoms): 45 s on one H100.", "DD-r²SCAN relaxation and search for lower states, in the DFT code, 3 runs (401 atoms): 46 to 68 s each on one H100.", "r²SCAN relaxation and search for lower states of the perfect supercell, in the DFT code (400 atoms): 122 s on 16 vCPUs (AMD EPYC).", "r²SCAN relaxation and search for lower states, in the DFT code, 3 runs (401 atoms): 200 to 325 s each on 16 vCPUs (Intel Xeon 6975P-C)."]}